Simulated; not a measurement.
{"series": "Thermal ALD on CsCl-type RuSi(110) with SiH2Cl2", "what_changes": "the metal's precursor", "about": "These values are gathered from the members' own records, and the series may have further members that aren't given here. A pair of members is compared in the methods that have both. The methods disagree on it if two put it in opposite orders, each by more than any stated margin, and it's otherwise too close to tell if one is within that margin. Signs are counted likewise. A percentage is null where the mean size is within the margin. Agreement between methods doesn't show that they're right.", "quantities": [{"quantity": "the lowest temperature at which the film grows, limited or not, in K", "methods_and_checks": ["Our own mean-field simulations of thermal ALD on one face of the film, every 25 °C from 50 to 650 °C, with rate constants from plane-wave DFT: rev-vdW-DF2's structures and vibrations, and each functional's single points. Doses are 10 Pa of the precursor for 2 s and 100 Pa of each co-reactant for 10 s. optB88-vdW is close kin to rev-vdW-DF2, and RPBE has no dispersion, which can give a molecule a false barrier to landing. The model has only the film's own surface and buries free carbon only where a quantity says so, so it can miss the decomposition that ends a real window. It assumes that by-products never return, so that an uphill cycle can run, that a dose of Si or B limits itself, and that just one layer of a compound film can react in a cycle, and mixes freely. It also assumes that H and a co-reactant's own species don't crowd the precursor's, though in DFT's layers they do. Many windows rest on that, so a note gives rev-vdW-DF2's value with shared crowding where it differs. Each cycle has its own list of steps, whose choice can change a carbon-bearing precursor's growth hundreds of times, and decide whether there is any. A full layer can jam, since a step's products need their whole size in it, which can give a false lack of growth. Growth can be very sensitive to those sizes: making one residue 7% smaller cut one cycle's a hundredfold, and giving fragments that differ only in H their own sizes, in place of one, moved some onsets by over 200 K, in several functionals alike. Growth counts as the film's where it's near its composition, the precursor doesn't go on depositing with its residues, and no one foreign solid stays favoured, with over one atom a nm² of its foreign elements on the face, through all the doses (in unlimited growth, the precursor's) of the last cycle, or of most of the last ones where they swing. One usually is after some dose, so a real film may be impure. Growth doesn't count as self-limited where a longer dose of the precursor, or of a co-reactant with Al or Zn, was found to raise the deposit steeply, to several layers. All four functionals put every checked deposition from a halide, a carbonyl or RuO4 too far uphill, by about half of its enthalpy's mean size, so a lack of growth, or etching, may be false even where they agree. This model missed our pass mark against published processes (70% of each outcome right, and temperatures within 50 K, better than guessing their median and 75% in order). So did an earlier version, whose cases guided its changes. It ran at its own doses, on flat faces, and is fitted to no case, but wasn't built blind to any. Growth counted, self-limited or not, at any temperature that the paper tried, unless one foreign solid stayed favoured. The figures are rev-vdW-DF2's. Its new cases are too few for a pass. Of 6 processes that grew the metal, it grew it in 3, but all of those are just old cases with one more dose. In 6 that grew an oxide or a nitride, it grew no metal, but nothing else either. For 7 precursors, its temperatures of decomposition were a mean 219 K from the published ones (42% of the absolute temperature; +162 K with its sign), or 120 K (23%; +40 K) if their carbon can become graphite, against 85 K for guessing their median. Many of the published ones are only upper bounds, and one is disputed. On the old cases, which are no test of the changes, it grew the metal in 19 of the 24 that did (RPBE in 4, and rev-vdW-DF2 in 2 if every adsorbate crowds every other), and wrongly in 3 of the 11 that didn't. It was off by 78 K (16%; +58 K) in 18 lowest reported temperatures of growth, against 47 K for guessing, and by 267 K (50%; +255 K) in 8 of decomposition, or 126 K (24%; +37 K) with graphite, against 86 K. Temperatures outside 50 to 650 °C count as those ends, and without graphite 9 of the 15 precursors didn't decompose below 650 °C. Most of the processes that grew the metal burn the ligands of Ru, Rh or Ir, and none confirms the model's growth from a chloride, or of a silicide or an aluminide. The model also missed our pass mark on published processes for Co, Cu, Ni, Pt, W and four nitrides, with no silicide or aluminide among them. They were listed beforehand, but the model was then changed after runs on closely related cycles, and a few weren't calculated. In rev-vdW-DF2 it grew the metal in 13 of 15 that did (7 if every adsorbate crowds every other, and 4 in RPBE), though two of those were only a Cu precursor's own decomposition. The count stayed at 13 until more of nitrogen's steps were added, which made it 14, but that came after these results had been seen, so the gain is no test. It grew the metal in just 2 of 12 more that had been set aside as poorer tests. It grew a conducting nitride in 2 of 10 that did, and only from 450 °C. Of 28 that gave an oxide, another nitride or nothing, it wrongly grew the conductor in 11 (4 with that crowding), and nothing in 14. With O₂ or O₃ as the only co-reactant, all 12 processes of Co, Cu, Ni and W really gave oxides, but it gave the metal in 7. It was off by a mean 122 K (23% of the absolute temperature; +89 K with its sign) in 11 lowest reported temperatures of growth, most of all on the nitrides, against 79 K for guessing their median. In 11 temperatures of decomposition, many only bounds and none on Cu or Ni, it was off by 264 K (51%; +264 K), or 135 K (26%; +84 K) with graphite, against 66 K. Those figures count as 650 °C the 2 that didn't grow below that, and the 7 that didn't decompose (1 with graphite)."], "members": [{"member": "Ru(C6H6)(chd)", "note": "None up to 923 K in rev-vdW-DF2, r²SCAN+rVV10, optB88-vdW and RPBE. Any metal from the precursor by itself grows at this compound face's rates, though it would soon cover the face, so such growth may be false. The precursor's carbon has no sink in the model's main runs, so any that stays shuts the face, and limits the growth by assumption. A lack of deposition by the precursor alone, or a window's upper end, is therefore no sign that it's stable. In the other limit, if its carbon can also become graphite with no barrier, which may be too easy, the precursor alone first goes on depositing at 425 °C in rev-vdW-DF2. Only bare C atoms and chains become graphite, so any other fragments can jam the face, and delay that by over 100 K. "}, {"member": "Ru(CO)5", "note": "None up to 923 K in rev-vdW-DF2 and optB88-vdW. With shared crowding, 373 K. How much of it would form wasn't calculated. At 250 to 300 °C in RPBE the deposit's ratio of Si to Ru is over an eighth off 1, so some or all of it is another silicide or the metal, though it counts as RuSi. Any metal from the precursor by itself grows at this compound face's rates, though it would soon cover the face, so such growth may be false. The precursor's carbon has no sink in the model's main runs, so any that stays shuts the face, and limits the growth by assumption. A lack of deposition by the precursor alone, or a window's upper end, is therefore no sign that it's stable. In the other limit, if its carbon can also become graphite with no barrier, which may be too easy, the precursor alone first goes on depositing at 100 °C in rev-vdW-DF2. Only bare C atoms and chains become graphite, so any other fragments can jam the face, and delay that by over 100 K. ", "RPBE": 523.0}, {"member": "Ru(EtCp)2", "note": "None up to 923 K in rev-vdW-DF2, r²SCAN+rVV10, optB88-vdW and RPBE. Any metal from the precursor by itself grows at this compound face's rates, though it would soon cover the face, so such growth may be false. The precursor's carbon has no sink in the model's main runs, so any that stays shuts the face, and limits the growth by assumption. A lack of deposition by the precursor alone, or a window's upper end, is therefore no sign that it's stable. In the other limit, if its carbon can also become graphite with no barrier, which may be too easy, the precursor alone first goes on depositing at 400 °C in rev-vdW-DF2. Only bare C atoms and chains become graphite, so any other fragments can jam the face, and delay that by over 100 K. "}, {"member": "Ru(Me-amd)2(CO)2", "note": "None up to 923 K in rev-vdW-DF2, r²SCAN+rVV10, optB88-vdW and RPBE. Any metal from the precursor by itself grows at this compound face's rates, though it would soon cover the face, so such growth may be false. The precursor's carbon has no sink in the model's main runs, so any that stays shuts the face, and limits the growth by assumption. A lack of deposition by the precursor alone, or a window's upper end, is therefore no sign that it's stable. In the other limit, if its carbon can also become graphite with no barrier, which may be too easy, the precursor alone first goes on depositing at 425 °C in rev-vdW-DF2. Only bare C atoms and chains become graphite, so any other fragments can jam the face, and delay that by over 100 K. Near or below the simulated amounts of NH* and N*, DFT's layers rebuild the face or react, so their saturation is unsure, and a real face may go on reacting."}, {"member": "Ru(acac)2(CO)2", "note": "None up to 923 K in rev-vdW-DF2, r²SCAN+rVV10, optB88-vdW and RPBE. The precursor's carbon has no sink in the model's main runs, so any that stays shuts the face, and limits the growth by assumption. A lack of deposition by the precursor alone, or a window's upper end, is therefore no sign that it's stable. In the other limit, if its carbon can also become graphite with no barrier, which may be too easy, the precursor alone still stops up to 650 °C in rev-vdW-DF2. Other residues, or fragments that don't reach bare C, can still shut the face, so that is no sign of stability either. Near or below the simulated amounts of O*, DFT's layers rebuild the face or react, so their saturation is unsure, and a real face may go on reacting."}, {"member": "Ru(acac)3", "note": "None up to 923 K in rev-vdW-DF2, r²SCAN+rVV10, optB88-vdW and RPBE. The precursor's carbon has no sink in the model's main runs, so any that stays shuts the face, and limits the growth by assumption. A lack of deposition by the precursor alone, or a window's upper end, is therefore no sign that it's stable. In the other limit, if its carbon can also become graphite with no barrier, which may be too easy, the precursor alone still stops up to 650 °C in rev-vdW-DF2. Other residues, or fragments that don't reach bare C, can still shut the face, so that is no sign of stability either. Near or below the simulated amounts of O*, DFT's layers rebuild the face or react, so their saturation is unsure, and a real face may go on reacting."}, {"member": "Ru(chd)(CO)3", "note": "None up to 923 K in rev-vdW-DF2, r²SCAN+rVV10, optB88-vdW and RPBE. Any metal from the precursor by itself grows at this compound face's rates, though it would soon cover the face, so such growth may be false. The precursor's carbon has no sink in the model's main runs, so any that stays shuts the face, and limits the growth by assumption. A lack of deposition by the precursor alone, or a window's upper end, is therefore no sign that it's stable. In the other limit, if its carbon can also become graphite with no barrier, which may be too easy, the precursor alone first goes on depositing at 400 °C in rev-vdW-DF2. Only bare C atoms and chains become graphite, so any other fragments can jam the face, and delay that by over 100 K. "}, {"member": "Ru(dmbd)(CO)3", "note": "None up to 923 K in rev-vdW-DF2, r²SCAN+rVV10, optB88-vdW and RPBE. Any metal from the precursor by itself grows at this compound face's rates, though it would soon cover the face, so such growth may be false. The precursor's carbon has no sink in the model's main runs, so any that stays shuts the face, and limits the growth by assumption. A lack of deposition by the precursor alone, or a window's upper end, is therefore no sign that it's stable. In the other limit, if its carbon can also become graphite with no barrier, which may be too easy, the precursor alone first goes on depositing at 375 °C in rev-vdW-DF2. Only bare C atoms and chains become graphite, so any other fragments can jam the face, and delay that by over 100 K. "}, {"member": "Ru(tmm)(CO)3", "note": "None up to 923 K in rev-vdW-DF2, r²SCAN+rVV10, optB88-vdW and RPBE. The precursor's carbon has no sink in the model's main runs, so any that stays shuts the face, and limits the growth by assumption. A lack of deposition by the precursor alone, or a window's upper end, is therefore no sign that it's stable. Only bare C atoms and chains become graphite, so any other fragments can jam the face, and delay that by over 100 K. "}, {"member": "Ru3(CO)12", "note": "None up to 923 K in rev-vdW-DF2, r²SCAN+rVV10 and optB88-vdW. How much of it would form wasn't calculated. Any metal from the precursor by itself grows at this compound face's rates, though it would soon cover the face, so such growth may be false. The precursor's carbon has no sink in the model's main runs, so any that stays shuts the face, and limits the growth by assumption. A lack of deposition by the precursor alone, or a window's upper end, is therefore no sign that it's stable. In the other limit, if its carbon can also become graphite with no barrier, which may be too easy, the precursor alone first goes on depositing at 100 °C in rev-vdW-DF2. Only bare C atoms and chains become graphite, so any other fragments can jam the face, and delay that by over 100 K. "}, {"member": "RuCl4", "note": "None up to 923 K in rev-vdW-DF2, r²SCAN+rVV10, optB88-vdW and RPBE. Any metal from the precursor by itself grows at this compound face's rates, though it would soon cover the face, so such growth may be false. RuCl3 (which is assumed to be as volatile as RuI3) leaves as fast as its vapour pressure in the model allows at 400 to 600 °C in rev-vdW-DF2; 375 to 600 °C in r²SCAN+rVV10; 425 to 625 °C in optB88-vdW. That rate is an upper bound, and the pressure can be several powers of ten off, so any etching, onset or end of growth there is unsure. Each functional takes free RuCl4 at its own lowest spin, with 0 unpaired electrons in rev-vdW-DF2, but 4 in r²SCAN+rVV10. On the face they all began from rev-vdW-DF2's spin, so one that favours another may bind it too weakly, by up to several tenths of an eV. In rev-vdW-DF2 at 250 to 400 °C a dose converts or removes nearly all of the main solid in the one layer within reach, so with a deeper reach it might go on."}, {"member": "RuCp2", "note": "None up to 923 K in rev-vdW-DF2, r²SCAN+rVV10, optB88-vdW and RPBE. Any metal from the precursor by itself grows at this compound face's rates, though it would soon cover the face, so such growth may be false. The precursor's carbon has no sink in the model's main runs, so any that stays shuts the face, and limits the growth by assumption. A lack of deposition by the precursor alone, or a window's upper end, is therefore no sign that it's stable. In the other limit, if its carbon can also become graphite with no barrier, which may be too easy, the precursor alone first goes on depositing at 350 °C in rev-vdW-DF2. Only bare C atoms and chains become graphite, so any other fragments can jam the face, and delay that by over 100 K. "}, {"member": "RuF5", "note": "None up to 923 K in RPBE. With shared crowding, none. At 125 °C in rev-vdW-DF2; 150 to 175 °C in r²SCAN+rVV10; 100 °C in optB88-vdW the deposit's ratio of Si to Ru is over an eighth off 1, so some or all of it is another silicide or the metal, though it counts as RuSi. RuF4 (which is assumed to be as volatile as RhF4) leaves as fast as its vapour pressure in the model allows at 100 °C in rev-vdW-DF2; 175 °C in r²SCAN+rVV10; 150 to 200 °C in optB88-vdW. That rate is an upper bound, and the pressure can be several powers of ten off, so any etching, onset or end of growth there is unsure. In rev-vdW-DF2 at 125 °C more of the metal goes into Ru2Si3 than into RuSi. It counts as the film because the whole deposit is within 9 at.% of its composition. In rev-vdW-DF2 at 125 to 400 °C a dose converts or removes nearly all of the main solid in the one layer within reach, so with a deeper reach it might go on. Near or below the simulated amounts of F*, DFT's layers rebuild the face or react, so their saturation is unsure, and a real face may go on reacting.", "rev-vdW-DF2": 398.0, "optB88-vdW": 373.0}, {"member": "RuH2(PF3)4", "note": "None up to 923 K in rev-vdW-DF2, r²SCAN+rVV10, optB88-vdW and RPBE. Any metal from the precursor by itself grows at this compound face's rates, though it would soon cover the face, so such growth may be false. Growth counts as self-limited at 575 °C in rev-vdW-DF2, though it's unlimited at a lower temperature. Only thresholds tell the two apart, so it may still rise in step with the dose."}, {"member": "[RuCl2(CO)3]2", "note": "None up to 923 K in rev-vdW-DF2, r²SCAN+rVV10, optB88-vdW and RPBE. Any metal from the precursor by itself grows at this compound face's rates, though it would soon cover the face, so such growth may be false. The precursor's carbon has no sink in the model's main runs, so any that stays shuts the face, and limits the growth by assumption. A lack of deposition by the precursor alone, or a window's upper end, is therefore no sign that it's stable. In the other limit, if its carbon can also become graphite with no barrier, which may be too easy, the precursor alone first goes on depositing at 300 °C in rev-vdW-DF2. Only bare C atoms and chains become graphite, so any other fragments can jam the face, and delay that by over 100 K. RuCl3 (which is assumed to be as volatile as RuI3) leaves as fast as its vapour pressure in the model allows at 400 to 525 °C in rev-vdW-DF2; 350 to 550 °C in r²SCAN+rVV10; 425 to 550 °C in optB88-vdW. That rate is an upper bound, and the pressure can be several powers of ten off, so any etching, onset or end of growth there is unsure. In rev-vdW-DF2 at 150 to 400 °C a dose converts or removes nearly all of the main solid in the one layer within reach, so with a deeper reach it might go on."}]}, {"quantity": "the lowest temperature at which the precursor by itself goes on depositing its metal, or a carbide, nitride, oxide or phosphide of it, in K", "methods_and_checks": ["Our own mean-field simulations of thermal ALD on one face of the film, every 25 °C from 50 to 650 °C, with rate constants from plane-wave DFT: rev-vdW-DF2's structures and vibrations, and each functional's single points. Doses are 10 Pa of the precursor for 2 s and 100 Pa of each co-reactant for 10 s. optB88-vdW is close kin to rev-vdW-DF2, and RPBE has no dispersion, which can give a molecule a false barrier to landing. The model has only the film's own surface and buries free carbon only where a quantity says so, so it can miss the decomposition that ends a real window. It assumes that by-products never return, so that an uphill cycle can run, that a dose of Si or B limits itself, and that just one layer of a compound film can react in a cycle, and mixes freely. It also assumes that H and a co-reactant's own species don't crowd the precursor's, though in DFT's layers they do. Many windows rest on that, so a note gives rev-vdW-DF2's value with shared crowding where it differs. Each cycle has its own list of steps, whose choice can change a carbon-bearing precursor's growth hundreds of times, and decide whether there is any. A full layer can jam, since a step's products need their whole size in it, which can give a false lack of growth. Growth can be very sensitive to those sizes: making one residue 7% smaller cut one cycle's a hundredfold, and giving fragments that differ only in H their own sizes, in place of one, moved some onsets by over 200 K, in several functionals alike. Growth counts as the film's where it's near its composition, the precursor doesn't go on depositing with its residues, and no one foreign solid stays favoured, with over one atom a nm² of its foreign elements on the face, through all the doses (in unlimited growth, the precursor's) of the last cycle, or of most of the last ones where they swing. One usually is after some dose, so a real film may be impure. Growth doesn't count as self-limited where a longer dose of the precursor, or of a co-reactant with Al or Zn, was found to raise the deposit steeply, to several layers. All four functionals put every checked deposition from a halide, a carbonyl or RuO4 too far uphill, by about half of its enthalpy's mean size, so a lack of growth, or etching, may be false even where they agree. This model missed our pass mark against published processes (70% of each outcome right, and temperatures within 50 K, better than guessing their median and 75% in order). So did an earlier version, whose cases guided its changes. It ran at its own doses, on flat faces, and is fitted to no case, but wasn't built blind to any. Growth counted, self-limited or not, at any temperature that the paper tried, unless one foreign solid stayed favoured. The figures are rev-vdW-DF2's. Its new cases are too few for a pass. Of 6 processes that grew the metal, it grew it in 3, but all of those are just old cases with one more dose. In 6 that grew an oxide or a nitride, it grew no metal, but nothing else either. For 7 precursors, its temperatures of decomposition were a mean 219 K from the published ones (42% of the absolute temperature; +162 K with its sign), or 120 K (23%; +40 K) if their carbon can become graphite, against 85 K for guessing their median. Many of the published ones are only upper bounds, and one is disputed. On the old cases, which are no test of the changes, it grew the metal in 19 of the 24 that did (RPBE in 4, and rev-vdW-DF2 in 2 if every adsorbate crowds every other), and wrongly in 3 of the 11 that didn't. It was off by 78 K (16%; +58 K) in 18 lowest reported temperatures of growth, against 47 K for guessing, and by 267 K (50%; +255 K) in 8 of decomposition, or 126 K (24%; +37 K) with graphite, against 86 K. Temperatures outside 50 to 650 °C count as those ends, and without graphite 9 of the 15 precursors didn't decompose below 650 °C. Most of the processes that grew the metal burn the ligands of Ru, Rh or Ir, and none confirms the model's growth from a chloride, or of a silicide or an aluminide. The model also missed our pass mark on published processes for Co, Cu, Ni, Pt, W and four nitrides, with no silicide or aluminide among them. They were listed beforehand, but the model was then changed after runs on closely related cycles, and a few weren't calculated. In rev-vdW-DF2 it grew the metal in 13 of 15 that did (7 if every adsorbate crowds every other, and 4 in RPBE), though two of those were only a Cu precursor's own decomposition. The count stayed at 13 until more of nitrogen's steps were added, which made it 14, but that came after these results had been seen, so the gain is no test. It grew the metal in just 2 of 12 more that had been set aside as poorer tests. It grew a conducting nitride in 2 of 10 that did, and only from 450 °C. Of 28 that gave an oxide, another nitride or nothing, it wrongly grew the conductor in 11 (4 with that crowding), and nothing in 14. With O₂ or O₃ as the only co-reactant, all 12 processes of Co, Cu, Ni and W really gave oxides, but it gave the metal in 7. It was off by a mean 122 K (23% of the absolute temperature; +89 K with its sign) in 11 lowest reported temperatures of growth, most of all on the nitrides, against 79 K for guessing their median. In 11 temperatures of decomposition, many only bounds and none on Cu or Ni, it was off by 264 K (51%; +264 K), or 135 K (26%; +84 K) with graphite, against 66 K. Those figures count as 650 °C the 2 that didn't grow below that, and the 7 that didn't decompose (1 with graphite)."], "members": [{"member": "Ru(C6H6)(chd)", "note": "No temperature can be given in rev-vdW-DF2, optB88-vdW and RPBE. Any metal from the precursor by itself grows at this compound face's rates, though it would soon cover the face, so such growth may be false. The precursor's carbon has no sink in the model's main runs, so any that stays shuts the face, and limits the growth by assumption. A lack of deposition by the precursor alone, or a window's upper end, is therefore no sign that it's stable. In the other limit, if its carbon can also become graphite with no barrier, which may be too easy, the precursor alone first goes on depositing at 425 °C in rev-vdW-DF2. Only bare C atoms and chains become graphite, so any other fragments can jam the face, and delay that by over 100 K."}, {"member": "Ru(CO)5", "note": "Any metal from the precursor by itself grows at this compound face's rates, though it would soon cover the face, so such growth may be false. The precursor's carbon has no sink in the model's main runs, so any that stays shuts the face, and limits the growth by assumption. A lack of deposition by the precursor alone, or a window's upper end, is therefore no sign that it's stable. In the other limit, if its carbon can also become graphite with no barrier, which may be too easy, the precursor alone first goes on depositing at 100 °C in rev-vdW-DF2. Only bare C atoms and chains become graphite, so any other fragments can jam the face, and delay that by over 100 K.", "rev-vdW-DF2": 373.0, "r²SCAN+rVV10": 398.0, "optB88-vdW": 373.0, "RPBE": 348.0}, {"member": "Ru(EtCp)2", "note": "No temperature can be given in rev-vdW-DF2, r²SCAN+rVV10 and RPBE. Any metal from the precursor by itself grows at this compound face's rates, though it would soon cover the face, so such growth may be false. The precursor's carbon has no sink in the model's main runs, so any that stays shuts the face, and limits the growth by assumption. A lack of deposition by the precursor alone, or a window's upper end, is therefore no sign that it's stable. In the other limit, if its carbon can also become graphite with no barrier, which may be too easy, the precursor alone first goes on depositing at 400 °C in rev-vdW-DF2. Only bare C atoms and chains become graphite, so any other fragments can jam the face, and delay that by over 100 K.", "optB88-vdW": 898.0}, {"member": "Ru(Me-amd)2(CO)2", "note": "No temperature can be given in RPBE. Any metal from the precursor by itself grows at this compound face's rates, though it would soon cover the face, so such growth may be false. The precursor's carbon has no sink in the model's main runs, so any that stays shuts the face, and limits the growth by assumption. A lack of deposition by the precursor alone, or a window's upper end, is therefore no sign that it's stable. In the other limit, if its carbon can also become graphite with no barrier, which may be too easy, the precursor alone first goes on depositing at 425 °C in rev-vdW-DF2. Only bare C atoms and chains become graphite, so any other fragments can jam the face, and delay that by over 100 K. Near or below the simulated amounts of NH* and N*, DFT's layers rebuild the face or react, so their saturation is unsure, and a real face may go on reacting.", "rev-vdW-DF2": 673.0, "r²SCAN+rVV10": 723.0}, {"member": "Ru(acac)2(CO)2", "note": "No temperature can be given in rev-vdW-DF2, r²SCAN+rVV10, optB88-vdW and RPBE. The precursor's carbon has no sink in the model's main runs, so any that stays shuts the face, and limits the growth by assumption. A lack of deposition by the precursor alone, or a window's upper end, is therefore no sign that it's stable. In the other limit, if its carbon can also become graphite with no barrier, which may be too easy, the precursor alone still stops up to 650 °C in rev-vdW-DF2. Other residues, or fragments that don't reach bare C, can still shut the face, so that is no sign of stability either. Near or below the simulated amounts of O*, DFT's layers rebuild the face or react, so their saturation is unsure, and a real face may go on reacting."}, {"member": "Ru(acac)3", "note": "No temperature can be given in rev-vdW-DF2, r²SCAN+rVV10, optB88-vdW and RPBE. The precursor's carbon has no sink in the model's main runs, so any that stays shuts the face, and limits the growth by assumption. A lack of deposition by the precursor alone, or a window's upper end, is therefore no sign that it's stable. In the other limit, if its carbon can also become graphite with no barrier, which may be too easy, the precursor alone still stops up to 650 °C in rev-vdW-DF2. Other residues, or fragments that don't reach bare C, can still shut the face, so that is no sign of stability either. Near or below the simulated amounts of O*, DFT's layers rebuild the face or react, so their saturation is unsure, and a real face may go on reacting."}, {"member": "Ru(chd)(CO)3", "note": "No temperature can be given in RPBE. Any metal from the precursor by itself grows at this compound face's rates, though it would soon cover the face, so such growth may be false. The precursor's carbon has no sink in the model's main runs, so any that stays shuts the face, and limits the growth by assumption. A lack of deposition by the precursor alone, or a window's upper end, is therefore no sign that it's stable. In the other limit, if its carbon can also become graphite with no barrier, which may be too easy, the precursor alone first goes on depositing at 400 °C in rev-vdW-DF2. Only bare C atoms and chains become graphite, so any other fragments can jam the face, and delay that by over 100 K.", "rev-vdW-DF2": 673.0, "optB88-vdW": 623.0}, {"member": "Ru(dmbd)(CO)3", "note": "No temperature can be given in optB88-vdW and RPBE. With shared crowding, 648 K. Any metal from the precursor by itself grows at this compound face's rates, though it would soon cover the face, so such growth may be false. The precursor's carbon has no sink in the model's main runs, so any that stays shuts the face, and limits the growth by assumption. A lack of deposition by the precursor alone, or a window's upper end, is therefore no sign that it's stable. In the other limit, if its carbon can also become graphite with no barrier, which may be too easy, the precursor alone first goes on depositing at 375 °C in rev-vdW-DF2. Only bare C atoms and chains become graphite, so any other fragments can jam the face, and delay that by over 100 K.", "rev-vdW-DF2": 723.0}, {"member": "Ru(tmm)(CO)3", "note": "No temperature can be given in rev-vdW-DF2, r²SCAN+rVV10, optB88-vdW and RPBE. The precursor's carbon has no sink in the model's main runs, so any that stays shuts the face, and limits the growth by assumption. A lack of deposition by the precursor alone, or a window's upper end, is therefore no sign that it's stable. Only bare C atoms and chains become graphite, so any other fragments can jam the face, and delay that by over 100 K."}, {"member": "Ru3(CO)12", "note": "Any metal from the precursor by itself grows at this compound face's rates, though it would soon cover the face, so such growth may be false. The precursor's carbon has no sink in the model's main runs, so any that stays shuts the face, and limits the growth by assumption. A lack of deposition by the precursor alone, or a window's upper end, is therefore no sign that it's stable. In the other limit, if its carbon can also become graphite with no barrier, which may be too easy, the precursor alone first goes on depositing at 100 °C in rev-vdW-DF2. Only bare C atoms and chains become graphite, so any other fragments can jam the face, and delay that by over 100 K.", "rev-vdW-DF2": 373.0, "r²SCAN+rVV10": 398.0, "optB88-vdW": 373.0, "RPBE": 348.0}, {"member": "RuCl4", "note": "Any metal from the precursor by itself grows at this compound face's rates, though it would soon cover the face, so such growth may be false. RuCl3 (which is assumed to be as volatile as RuI3) leaves as fast as its vapour pressure in the model allows at 400 to 600 °C in rev-vdW-DF2; 375 to 600 °C in r²SCAN+rVV10; 425 to 625 °C in optB88-vdW. That rate is an upper bound, and the pressure can be several powers of ten off, so any etching, onset or end of growth there is unsure. Each functional takes free RuCl4 at its own lowest spin, with 0 unpaired electrons in rev-vdW-DF2, but 4 in r²SCAN+rVV10. On the face they all began from rev-vdW-DF2's spin, so one that favours another may bind it too weakly, by up to several tenths of an eV.", "rev-vdW-DF2": 548.0, "r²SCAN+rVV10": 573.0, "optB88-vdW": 548.0, "RPBE": 673.0}, {"member": "RuCp2", "note": "No temperature can be given in rev-vdW-DF2, optB88-vdW and RPBE. With shared crowding, 723 K. Any metal from the precursor by itself grows at this compound face's rates, though it would soon cover the face, so such growth may be false. The precursor's carbon has no sink in the model's main runs, so any that stays shuts the face, and limits the growth by assumption. A lack of deposition by the precursor alone, or a window's upper end, is therefore no sign that it's stable. In the other limit, if its carbon can also become graphite with no barrier, which may be too easy, the precursor alone first goes on depositing at 350 °C in rev-vdW-DF2. Only bare C atoms and chains become graphite, so any other fragments can jam the face, and delay that by over 100 K.", "r²SCAN+rVV10": 748.0}, {"member": "RuF5", "note": "None up to 923 K in rev-vdW-DF2, r²SCAN+rVV10, optB88-vdW and RPBE. Near or below the simulated amounts of F*, DFT's layers rebuild the face or react, so their saturation is unsure, and a real face may go on reacting."}, {"member": "RuH2(PF3)4", "note": "None up to 923 K in RPBE. Any metal from the precursor by itself grows at this compound face's rates, though it would soon cover the face, so such growth may be false."}, {"member": "[RuCl2(CO)3]2", "note": "Any metal from the precursor by itself grows at this compound face's rates, though it would soon cover the face, so such growth may be false. The precursor's carbon has no sink in the model's main runs, so any that stays shuts the face, and limits the growth by assumption. A lack of deposition by the precursor alone, or a window's upper end, is therefore no sign that it's stable. In the other limit, if its carbon can also become graphite with no barrier, which may be too easy, the precursor alone first goes on depositing at 300 °C in rev-vdW-DF2. Only bare C atoms and chains become graphite, so any other fragments can jam the face, and delay that by over 100 K. RuCl3 (which is assumed to be as volatile as RuI3) leaves as fast as its vapour pressure in the model allows at 400 to 525 °C in rev-vdW-DF2; 350 to 550 °C in r²SCAN+rVV10; 425 to 550 °C in optB88-vdW. That rate is an upper bound, and the pressure can be several powers of ten off, so any etching, onset or end of growth there is unsure.", "rev-vdW-DF2": 573.0, "r²SCAN+rVV10": 573.0, "optB88-vdW": 573.0, "RPBE": 523.0}]}, {"quantity": "the lowest temperature at which one dose of the precursor by itself leaves a C atom a nm² in broken ligands, in K", "methods_and_checks": ["Our own mean-field simulations of thermal ALD on one face of the film, every 25 °C from 50 to 650 °C, with rate constants from plane-wave DFT: rev-vdW-DF2's structures and vibrations, and each functional's single points. Doses are 10 Pa of the precursor for 2 s and 100 Pa of each co-reactant for 10 s. optB88-vdW is close kin to rev-vdW-DF2, and RPBE has no dispersion, which can give a molecule a false barrier to landing. The model has only the film's own surface and buries free carbon only where a quantity says so, so it can miss the decomposition that ends a real window. It assumes that by-products never return, so that an uphill cycle can run, that a dose of Si or B limits itself, and that just one layer of a compound film can react in a cycle, and mixes freely. It also assumes that H and a co-reactant's own species don't crowd the precursor's, though in DFT's layers they do. Many windows rest on that, so a note gives rev-vdW-DF2's value with shared crowding where it differs. Each cycle has its own list of steps, whose choice can change a carbon-bearing precursor's growth hundreds of times, and decide whether there is any. A full layer can jam, since a step's products need their whole size in it, which can give a false lack of growth. Growth can be very sensitive to those sizes: making one residue 7% smaller cut one cycle's a hundredfold, and giving fragments that differ only in H their own sizes, in place of one, moved some onsets by over 200 K, in several functionals alike. Growth counts as the film's where it's near its composition, the precursor doesn't go on depositing with its residues, and no one foreign solid stays favoured, with over one atom a nm² of its foreign elements on the face, through all the doses (in unlimited growth, the precursor's) of the last cycle, or of most of the last ones where they swing. One usually is after some dose, so a real film may be impure. Growth doesn't count as self-limited where a longer dose of the precursor, or of a co-reactant with Al or Zn, was found to raise the deposit steeply, to several layers. All four functionals put every checked deposition from a halide, a carbonyl or RuO4 too far uphill, by about half of its enthalpy's mean size, so a lack of growth, or etching, may be false even where they agree. This model missed our pass mark against published processes (70% of each outcome right, and temperatures within 50 K, better than guessing their median and 75% in order). So did an earlier version, whose cases guided its changes. It ran at its own doses, on flat faces, and is fitted to no case, but wasn't built blind to any. Growth counted, self-limited or not, at any temperature that the paper tried, unless one foreign solid stayed favoured. The figures are rev-vdW-DF2's. Its new cases are too few for a pass. Of 6 processes that grew the metal, it grew it in 3, but all of those are just old cases with one more dose. In 6 that grew an oxide or a nitride, it grew no metal, but nothing else either. For 7 precursors, its temperatures of decomposition were a mean 219 K from the published ones (42% of the absolute temperature; +162 K with its sign), or 120 K (23%; +40 K) if their carbon can become graphite, against 85 K for guessing their median. Many of the published ones are only upper bounds, and one is disputed. On the old cases, which are no test of the changes, it grew the metal in 19 of the 24 that did (RPBE in 4, and rev-vdW-DF2 in 2 if every adsorbate crowds every other), and wrongly in 3 of the 11 that didn't. It was off by 78 K (16%; +58 K) in 18 lowest reported temperatures of growth, against 47 K for guessing, and by 267 K (50%; +255 K) in 8 of decomposition, or 126 K (24%; +37 K) with graphite, against 86 K. Temperatures outside 50 to 650 °C count as those ends, and without graphite 9 of the 15 precursors didn't decompose below 650 °C. Most of the processes that grew the metal burn the ligands of Ru, Rh or Ir, and none confirms the model's growth from a chloride, or of a silicide or an aluminide. The model also missed our pass mark on published processes for Co, Cu, Ni, Pt, W and four nitrides, with no silicide or aluminide among them. They were listed beforehand, but the model was then changed after runs on closely related cycles, and a few weren't calculated. In rev-vdW-DF2 it grew the metal in 13 of 15 that did (7 if every adsorbate crowds every other, and 4 in RPBE), though two of those were only a Cu precursor's own decomposition. The count stayed at 13 until more of nitrogen's steps were added, which made it 14, but that came after these results had been seen, so the gain is no test. It grew the metal in just 2 of 12 more that had been set aside as poorer tests. It grew a conducting nitride in 2 of 10 that did, and only from 450 °C. Of 28 that gave an oxide, another nitride or nothing, it wrongly grew the conductor in 11 (4 with that crowding), and nothing in 14. With O₂ or O₃ as the only co-reactant, all 12 processes of Co, Cu, Ni and W really gave oxides, but it gave the metal in 7. It was off by a mean 122 K (23% of the absolute temperature; +89 K with its sign) in 11 lowest reported temperatures of growth, most of all on the nitrides, against 79 K for guessing their median. In 11 temperatures of decomposition, many only bounds and none on Cu or Ni, it was off by 264 K (51%; +264 K), or 135 K (26%; +84 K) with graphite, against 66 K. Those figures count as 650 °C the 2 that didn't grow below that, and the 7 that didn't decompose (1 with graphite)."], "members": [{"member": "Ru(C6H6)(chd)", "note": "None up to 923 K in RPBE. Perhaps lower in rev-vdW-DF2, r²SCAN+rVV10 and optB88-vdW. Any metal from the precursor by itself grows at this compound face's rates, though it would soon cover the face, so such growth may be false. The precursor's carbon has no sink in the model's main runs, so any that stays shuts the face, and limits the growth by assumption. A lack of deposition by the precursor alone, or a window's upper end, is therefore no sign that it's stable. In the other limit, if its carbon can also become graphite with no barrier, which may be too easy, the precursor alone first goes on depositing at 425 °C in rev-vdW-DF2. Only bare C atoms and chains become graphite, so any other fragments can jam the face, and delay that by over 100 K.", "rev-vdW-DF2": 323.0, "r²SCAN+rVV10": 323.0, "optB88-vdW": 323.0}, {"member": "Ru(CO)5", "note": "None up to 923 K in rev-vdW-DF2, r²SCAN+rVV10, optB88-vdW and RPBE. Any metal from the precursor by itself grows at this compound face's rates, though it would soon cover the face, so such growth may be false. The precursor's carbon has no sink in the model's main runs, so any that stays shuts the face, and limits the growth by assumption. A lack of deposition by the precursor alone, or a window's upper end, is therefore no sign that it's stable. In the other limit, if its carbon can also become graphite with no barrier, which may be too easy, the precursor alone first goes on depositing at 100 °C in rev-vdW-DF2. Only bare C atoms and chains become graphite, so any other fragments can jam the face, and delay that by over 100 K."}, {"member": "Ru(EtCp)2", "note": "None up to 923 K in RPBE. Perhaps lower in rev-vdW-DF2, r²SCAN+rVV10 and optB88-vdW. Any metal from the precursor by itself grows at this compound face's rates, though it would soon cover the face, so such growth may be false. The precursor's carbon has no sink in the model's main runs, so any that stays shuts the face, and limits the growth by assumption. A lack of deposition by the precursor alone, or a window's upper end, is therefore no sign that it's stable. In the other limit, if its carbon can also become graphite with no barrier, which may be too easy, the precursor alone first goes on depositing at 400 °C in rev-vdW-DF2. Only bare C atoms and chains become graphite, so any other fragments can jam the face, and delay that by over 100 K.", "rev-vdW-DF2": 323.0, "r²SCAN+rVV10": 323.0, "optB88-vdW": 323.0}, {"member": "Ru(Me-amd)2(CO)2", "note": "None up to 923 K in RPBE. Perhaps lower in rev-vdW-DF2. With shared crowding, 373 K. Any metal from the precursor by itself grows at this compound face's rates, though it would soon cover the face, so such growth may be false. The precursor's carbon has no sink in the model's main runs, so any that stays shuts the face, and limits the growth by assumption. A lack of deposition by the precursor alone, or a window's upper end, is therefore no sign that it's stable. In the other limit, if its carbon can also become graphite with no barrier, which may be too easy, the precursor alone first goes on depositing at 425 °C in rev-vdW-DF2. Only bare C atoms and chains become graphite, so any other fragments can jam the face, and delay that by over 100 K. Near or below the simulated amounts of NH* and N*, DFT's layers rebuild the face or react, so their saturation is unsure, and a real face may go on reacting.", "rev-vdW-DF2": 323.0, "r²SCAN+rVV10": 348.0, "optB88-vdW": 348.0}, {"member": "Ru(acac)2(CO)2", "note": "None up to 923 K in RPBE. Perhaps lower in rev-vdW-DF2, r²SCAN+rVV10 and optB88-vdW. The precursor's carbon has no sink in the model's main runs, so any that stays shuts the face, and limits the growth by assumption. A lack of deposition by the precursor alone, or a window's upper end, is therefore no sign that it's stable. In the other limit, if its carbon can also become graphite with no barrier, which may be too easy, the precursor alone still stops up to 650 °C in rev-vdW-DF2. Other residues, or fragments that don't reach bare C, can still shut the face, so that is no sign of stability either. Near or below the simulated amounts of O*, DFT's layers rebuild the face or react, so their saturation is unsure, and a real face may go on reacting.", "rev-vdW-DF2": 323.0, "r²SCAN+rVV10": 323.0, "optB88-vdW": 323.0}, {"member": "Ru(acac)3", "note": "None up to 923 K in RPBE. Perhaps lower in rev-vdW-DF2, r²SCAN+rVV10 and optB88-vdW. The precursor's carbon has no sink in the model's main runs, so any that stays shuts the face, and limits the growth by assumption. A lack of deposition by the precursor alone, or a window's upper end, is therefore no sign that it's stable. In the other limit, if its carbon can also become graphite with no barrier, which may be too easy, the precursor alone still stops up to 650 °C in rev-vdW-DF2. Other residues, or fragments that don't reach bare C, can still shut the face, so that is no sign of stability either. Near or below the simulated amounts of O*, DFT's layers rebuild the face or react, so their saturation is unsure, and a real face may go on reacting.", "rev-vdW-DF2": 323.0, "r²SCAN+rVV10": 323.0, "optB88-vdW": 323.0}, {"member": "Ru(chd)(CO)3", "note": "None up to 923 K in RPBE. With shared crowding, 373 K. Any metal from the precursor by itself grows at this compound face's rates, though it would soon cover the face, so such growth may be false. The precursor's carbon has no sink in the model's main runs, so any that stays shuts the face, and limits the growth by assumption. A lack of deposition by the precursor alone, or a window's upper end, is therefore no sign that it's stable. In the other limit, if its carbon can also become graphite with no barrier, which may be too easy, the precursor alone first goes on depositing at 400 °C in rev-vdW-DF2. Only bare C atoms and chains become graphite, so any other fragments can jam the face, and delay that by over 100 K.", "rev-vdW-DF2": 348.0, "r²SCAN+rVV10": 373.0, "optB88-vdW": 348.0}, {"member": "Ru(dmbd)(CO)3", "note": "None up to 923 K in RPBE. Any metal from the precursor by itself grows at this compound face's rates, though it would soon cover the face, so such growth may be false. The precursor's carbon has no sink in the model's main runs, so any that stays shuts the face, and limits the growth by assumption. A lack of deposition by the precursor alone, or a window's upper end, is therefore no sign that it's stable. In the other limit, if its carbon can also become graphite with no barrier, which may be too easy, the precursor alone first goes on depositing at 375 °C in rev-vdW-DF2. Only bare C atoms and chains become graphite, so any other fragments can jam the face, and delay that by over 100 K."}, {"member": "Ru(tmm)(CO)3", "note": "None up to 923 K in RPBE. The precursor's carbon has no sink in the model's main runs, so any that stays shuts the face, and limits the growth by assumption. A lack of deposition by the precursor alone, or a window's upper end, is therefore no sign that it's stable. Only bare C atoms and chains become graphite, so any other fragments can jam the face, and delay that by over 100 K."}, {"member": "Ru3(CO)12", "note": "None up to 923 K in rev-vdW-DF2, r²SCAN+rVV10, optB88-vdW and RPBE. Any metal from the precursor by itself grows at this compound face's rates, though it would soon cover the face, so such growth may be false. The precursor's carbon has no sink in the model's main runs, so any that stays shuts the face, and limits the growth by assumption. A lack of deposition by the precursor alone, or a window's upper end, is therefore no sign that it's stable. In the other limit, if its carbon can also become graphite with no barrier, which may be too easy, the precursor alone first goes on depositing at 100 °C in rev-vdW-DF2. Only bare C atoms and chains become graphite, so any other fragments can jam the face, and delay that by over 100 K."}, {"member": "RuCp2", "note": "None up to 923 K in RPBE. Perhaps lower in rev-vdW-DF2, r²SCAN+rVV10 and optB88-vdW. Any metal from the precursor by itself grows at this compound face's rates, though it would soon cover the face, so such growth may be false. The precursor's carbon has no sink in the model's main runs, so any that stays shuts the face, and limits the growth by assumption. A lack of deposition by the precursor alone, or a window's upper end, is therefore no sign that it's stable. In the other limit, if its carbon can also become graphite with no barrier, which may be too easy, the precursor alone first goes on depositing at 350 °C in rev-vdW-DF2. Only bare C atoms and chains become graphite, so any other fragments can jam the face, and delay that by over 100 K.", "rev-vdW-DF2": 323.0, "r²SCAN+rVV10": 323.0, "optB88-vdW": 323.0}, {"member": "[RuCl2(CO)3]2", "note": "None up to 923 K in rev-vdW-DF2, r²SCAN+rVV10, optB88-vdW and RPBE. Any metal from the precursor by itself grows at this compound face's rates, though it would soon cover the face, so such growth may be false. The precursor's carbon has no sink in the model's main runs, so any that stays shuts the face, and limits the growth by assumption. A lack of deposition by the precursor alone, or a window's upper end, is therefore no sign that it's stable. In the other limit, if its carbon can also become graphite with no barrier, which may be too easy, the precursor alone first goes on depositing at 300 °C in rev-vdW-DF2. Only bare C atoms and chains become graphite, so any other fragments can jam the face, and delay that by over 100 K. RuCl3 (which is assumed to be as volatile as RuI3) leaves as fast as its vapour pressure in the model allows at 400 to 525 °C in rev-vdW-DF2; 350 to 550 °C in r²SCAN+rVV10; 425 to 550 °C in optB88-vdW. That rate is an upper bound, and the pressure can be several powers of ten off, so any etching, onset or end of growth there is unsure."}]}, {"quantity": "the lowest temperature at which the precursor by itself goes on depositing if its carbon can also become graphite with no barrier, in K", "methods_and_checks": ["Our own mean-field simulations of thermal ALD on one face of the film, every 25 °C from 50 to 650 °C, with rate constants from plane-wave DFT: rev-vdW-DF2's structures and vibrations, and each functional's single points. Doses are 10 Pa of the precursor for 2 s and 100 Pa of each co-reactant for 10 s. optB88-vdW is close kin to rev-vdW-DF2, and RPBE has no dispersion, which can give a molecule a false barrier to landing. The model has only the film's own surface and buries free carbon only where a quantity says so, so it can miss the decomposition that ends a real window. It assumes that by-products never return, so that an uphill cycle can run, that a dose of Si or B limits itself, and that just one layer of a compound film can react in a cycle, and mixes freely. It also assumes that H and a co-reactant's own species don't crowd the precursor's, though in DFT's layers they do. Many windows rest on that, so a note gives rev-vdW-DF2's value with shared crowding where it differs. Each cycle has its own list of steps, whose choice can change a carbon-bearing precursor's growth hundreds of times, and decide whether there is any. A full layer can jam, since a step's products need their whole size in it, which can give a false lack of growth. Growth can be very sensitive to those sizes: making one residue 7% smaller cut one cycle's a hundredfold, and giving fragments that differ only in H their own sizes, in place of one, moved some onsets by over 200 K, in several functionals alike. Growth counts as the film's where it's near its composition, the precursor doesn't go on depositing with its residues, and no one foreign solid stays favoured, with over one atom a nm² of its foreign elements on the face, through all the doses (in unlimited growth, the precursor's) of the last cycle, or of most of the last ones where they swing. One usually is after some dose, so a real film may be impure. Growth doesn't count as self-limited where a longer dose of the precursor, or of a co-reactant with Al or Zn, was found to raise the deposit steeply, to several layers. All four functionals put every checked deposition from a halide, a carbonyl or RuO4 too far uphill, by about half of its enthalpy's mean size, so a lack of growth, or etching, may be false even where they agree. This model missed our pass mark against published processes (70% of each outcome right, and temperatures within 50 K, better than guessing their median and 75% in order). So did an earlier version, whose cases guided its changes. It ran at its own doses, on flat faces, and is fitted to no case, but wasn't built blind to any. Growth counted, self-limited or not, at any temperature that the paper tried, unless one foreign solid stayed favoured. The figures are rev-vdW-DF2's. Its new cases are too few for a pass. Of 6 processes that grew the metal, it grew it in 3, but all of those are just old cases with one more dose. In 6 that grew an oxide or a nitride, it grew no metal, but nothing else either. For 7 precursors, its temperatures of decomposition were a mean 219 K from the published ones (42% of the absolute temperature; +162 K with its sign), or 120 K (23%; +40 K) if their carbon can become graphite, against 85 K for guessing their median. Many of the published ones are only upper bounds, and one is disputed. On the old cases, which are no test of the changes, it grew the metal in 19 of the 24 that did (RPBE in 4, and rev-vdW-DF2 in 2 if every adsorbate crowds every other), and wrongly in 3 of the 11 that didn't. It was off by 78 K (16%; +58 K) in 18 lowest reported temperatures of growth, against 47 K for guessing, and by 267 K (50%; +255 K) in 8 of decomposition, or 126 K (24%; +37 K) with graphite, against 86 K. Temperatures outside 50 to 650 °C count as those ends, and without graphite 9 of the 15 precursors didn't decompose below 650 °C. Most of the processes that grew the metal burn the ligands of Ru, Rh or Ir, and none confirms the model's growth from a chloride, or of a silicide or an aluminide. The model also missed our pass mark on published processes for Co, Cu, Ni, Pt, W and four nitrides, with no silicide or aluminide among them. They were listed beforehand, but the model was then changed after runs on closely related cycles, and a few weren't calculated. In rev-vdW-DF2 it grew the metal in 13 of 15 that did (7 if every adsorbate crowds every other, and 4 in RPBE), though two of those were only a Cu precursor's own decomposition. The count stayed at 13 until more of nitrogen's steps were added, which made it 14, but that came after these results had been seen, so the gain is no test. It grew the metal in just 2 of 12 more that had been set aside as poorer tests. It grew a conducting nitride in 2 of 10 that did, and only from 450 °C. Of 28 that gave an oxide, another nitride or nothing, it wrongly grew the conductor in 11 (4 with that crowding), and nothing in 14. With O₂ or O₃ as the only co-reactant, all 12 processes of Co, Cu, Ni and W really gave oxides, but it gave the metal in 7. It was off by a mean 122 K (23% of the absolute temperature; +89 K with its sign) in 11 lowest reported temperatures of growth, most of all on the nitrides, against 79 K for guessing their median. In 11 temperatures of decomposition, many only bounds and none on Cu or Ni, it was off by 264 K (51%; +264 K), or 135 K (26%; +84 K) with graphite, against 66 K. Those figures count as 650 °C the 2 that didn't grow below that, and the 7 that didn't decompose (1 with graphite)."], "members": [{"member": "Ru(C6H6)(chd)", "note": "No temperature can be given in RPBE. Any metal from the precursor by itself grows at this compound face's rates, though it would soon cover the face, so such growth may be false. The precursor's carbon has no sink in the model's main runs, so any that stays shuts the face, and limits the growth by assumption. A lack of deposition by the precursor alone, or a window's upper end, is therefore no sign that it's stable. In the other limit, if its carbon can also become graphite with no barrier, which may be too easy, the precursor alone first goes on depositing at 425 °C in rev-vdW-DF2. Only bare C atoms and chains become graphite, so any other fragments can jam the face, and delay that by over 100 K.", "r²SCAN+rVV10": 723.0, "optB88-vdW": 723.0}, {"member": "Ru(CO)5", "note": "Any metal from the precursor by itself grows at this compound face's rates, though it would soon cover the face, so such growth may be false. The precursor's carbon has no sink in the model's main runs, so any that stays shuts the face, and limits the growth by assumption. A lack of deposition by the precursor alone, or a window's upper end, is therefore no sign that it's stable. In the other limit, if its carbon can also become graphite with no barrier, which may be too easy, the precursor alone first goes on depositing at 100 °C in rev-vdW-DF2. Only bare C atoms and chains become graphite, so any other fragments can jam the face, and delay that by over 100 K.", "rev-vdW-DF2": 373.0, "r²SCAN+rVV10": 398.0, "optB88-vdW": 373.0, "RPBE": 348.0}, {"member": "Ru(EtCp)2", "note": "No temperature can be given in RPBE. Any metal from the precursor by itself grows at this compound face's rates, though it would soon cover the face, so such growth may be false. The precursor's carbon has no sink in the model's main runs, so any that stays shuts the face, and limits the growth by assumption. A lack of deposition by the precursor alone, or a window's upper end, is therefore no sign that it's stable. In the other limit, if its carbon can also become graphite with no barrier, which may be too easy, the precursor alone first goes on depositing at 400 °C in rev-vdW-DF2. Only bare C atoms and chains become graphite, so any other fragments can jam the face, and delay that by over 100 K.", "rev-vdW-DF2": 673.0, "optB88-vdW": 648.0}, {"member": "Ru(Me-amd)2(CO)2", "note": "No temperature can be given in RPBE. Any metal from the precursor by itself grows at this compound face's rates, though it would soon cover the face, so such growth may be false. The precursor's carbon has no sink in the model's main runs, so any that stays shuts the face, and limits the growth by assumption. A lack of deposition by the precursor alone, or a window's upper end, is therefore no sign that it's stable. In the other limit, if its carbon can also become graphite with no barrier, which may be too easy, the precursor alone first goes on depositing at 425 °C in rev-vdW-DF2. Only bare C atoms and chains become graphite, so any other fragments can jam the face, and delay that by over 100 K. Near or below the simulated amounts of NH* and N*, DFT's layers rebuild the face or react, so their saturation is unsure, and a real face may go on reacting.", "r²SCAN+rVV10": 748.0}, {"member": "Ru(acac)2(CO)2", "note": "No temperature can be given in rev-vdW-DF2, r²SCAN+rVV10, optB88-vdW and RPBE. The precursor's carbon has no sink in the model's main runs, so any that stays shuts the face, and limits the growth by assumption. A lack of deposition by the precursor alone, or a window's upper end, is therefore no sign that it's stable. In the other limit, if its carbon can also become graphite with no barrier, which may be too easy, the precursor alone still stops up to 650 °C in rev-vdW-DF2. Other residues, or fragments that don't reach bare C, can still shut the face, so that is no sign of stability either. Near or below the simulated amounts of O*, DFT's layers rebuild the face or react, so their saturation is unsure, and a real face may go on reacting."}, {"member": "Ru(acac)3", "note": "No temperature can be given in rev-vdW-DF2, r²SCAN+rVV10, optB88-vdW and RPBE. The precursor's carbon has no sink in the model's main runs, so any that stays shuts the face, and limits the growth by assumption. A lack of deposition by the precursor alone, or a window's upper end, is therefore no sign that it's stable. In the other limit, if its carbon can also become graphite with no barrier, which may be too easy, the precursor alone still stops up to 650 °C in rev-vdW-DF2. Other residues, or fragments that don't reach bare C, can still shut the face, so that is no sign of stability either. Near or below the simulated amounts of O*, DFT's layers rebuild the face or react, so their saturation is unsure, and a real face may go on reacting."}, {"member": "Ru(chd)(CO)3", "note": "No temperature can be given in RPBE. Any metal from the precursor by itself grows at this compound face's rates, though it would soon cover the face, so such growth may be false. The precursor's carbon has no sink in the model's main runs, so any that stays shuts the face, and limits the growth by assumption. A lack of deposition by the precursor alone, or a window's upper end, is therefore no sign that it's stable. In the other limit, if its carbon can also become graphite with no barrier, which may be too easy, the precursor alone first goes on depositing at 400 °C in rev-vdW-DF2. Only bare C atoms and chains become graphite, so any other fragments can jam the face, and delay that by over 100 K.", "rev-vdW-DF2": 673.0, "optB88-vdW": 623.0}, {"member": "Ru(dmbd)(CO)3", "note": "No temperature can be given in RPBE. Any metal from the precursor by itself grows at this compound face's rates, though it would soon cover the face, so such growth may be false. The precursor's carbon has no sink in the model's main runs, so any that stays shuts the face, and limits the growth by assumption. A lack of deposition by the precursor alone, or a window's upper end, is therefore no sign that it's stable. In the other limit, if its carbon can also become graphite with no barrier, which may be too easy, the precursor alone first goes on depositing at 375 °C in rev-vdW-DF2. Only bare C atoms and chains become graphite, so any other fragments can jam the face, and delay that by over 100 K.", "rev-vdW-DF2": 648.0, "r²SCAN+rVV10": 648.0, "optB88-vdW": 648.0}, {"member": "Ru(tmm)(CO)3", "note": "No temperature can be given in RPBE. The precursor's carbon has no sink in the model's main runs, so any that stays shuts the face, and limits the growth by assumption. A lack of deposition by the precursor alone, or a window's upper end, is therefore no sign that it's stable. Only bare C atoms and chains become graphite, so any other fragments can jam the face, and delay that by over 100 K."}, {"member": "Ru3(CO)12", "note": "Any metal from the precursor by itself grows at this compound face's rates, though it would soon cover the face, so such growth may be false. The precursor's carbon has no sink in the model's main runs, so any that stays shuts the face, and limits the growth by assumption. A lack of deposition by the precursor alone, or a window's upper end, is therefore no sign that it's stable. In the other limit, if its carbon can also become graphite with no barrier, which may be too easy, the precursor alone first goes on depositing at 100 °C in rev-vdW-DF2. Only bare C atoms and chains become graphite, so any other fragments can jam the face, and delay that by over 100 K.", "rev-vdW-DF2": 373.0, "r²SCAN+rVV10": 398.0, "optB88-vdW": 373.0, "RPBE": 348.0}, {"member": "RuCp2", "note": "No temperature can be given in RPBE. Any metal from the precursor by itself grows at this compound face's rates, though it would soon cover the face, so such growth may be false. The precursor's carbon has no sink in the model's main runs, so any that stays shuts the face, and limits the growth by assumption. A lack of deposition by the precursor alone, or a window's upper end, is therefore no sign that it's stable. In the other limit, if its carbon can also become graphite with no barrier, which may be too easy, the precursor alone first goes on depositing at 350 °C in rev-vdW-DF2. Only bare C atoms and chains become graphite, so any other fragments can jam the face, and delay that by over 100 K.", "rev-vdW-DF2": 623.0, "r²SCAN+rVV10": 648.0, "optB88-vdW": 623.0}, {"member": "[RuCl2(CO)3]2", "note": "Any metal from the precursor by itself grows at this compound face's rates, though it would soon cover the face, so such growth may be false. The precursor's carbon has no sink in the model's main runs, so any that stays shuts the face, and limits the growth by assumption. A lack of deposition by the precursor alone, or a window's upper end, is therefore no sign that it's stable. In the other limit, if its carbon can also become graphite with no barrier, which may be too easy, the precursor alone first goes on depositing at 300 °C in rev-vdW-DF2. Only bare C atoms and chains become graphite, so any other fragments can jam the face, and delay that by over 100 K. RuCl3 (which is assumed to be as volatile as RuI3) leaves as fast as its vapour pressure in the model allows at 400 to 525 °C in rev-vdW-DF2; 350 to 550 °C in r²SCAN+rVV10; 425 to 550 °C in optB88-vdW. That rate is an upper bound, and the pressure can be several powers of ten off, so any etching, onset or end of growth there is unsure.", "rev-vdW-DF2": 573.0, "r²SCAN+rVV10": 573.0, "optB88-vdW": 573.0, "RPBE": 523.0}]}, {"quantity": "the width of the film's window of self-limited growth up to 400 °C, in K (25 for each temperature in it)", "methods_and_checks": ["Our own mean-field simulations of thermal ALD on one face of the film, every 25 °C from 50 to 650 °C, with rate constants from plane-wave DFT: rev-vdW-DF2's structures and vibrations, and each functional's single points. Doses are 10 Pa of the precursor for 2 s and 100 Pa of each co-reactant for 10 s. optB88-vdW is close kin to rev-vdW-DF2, and RPBE has no dispersion, which can give a molecule a false barrier to landing. The model has only the film's own surface and buries free carbon only where a quantity says so, so it can miss the decomposition that ends a real window. It assumes that by-products never return, so that an uphill cycle can run, that a dose of Si or B limits itself, and that just one layer of a compound film can react in a cycle, and mixes freely. It also assumes that H and a co-reactant's own species don't crowd the precursor's, though in DFT's layers they do. Many windows rest on that, so a note gives rev-vdW-DF2's value with shared crowding where it differs. Each cycle has its own list of steps, whose choice can change a carbon-bearing precursor's growth hundreds of times, and decide whether there is any. A full layer can jam, since a step's products need their whole size in it, which can give a false lack of growth. Growth can be very sensitive to those sizes: making one residue 7% smaller cut one cycle's a hundredfold, and giving fragments that differ only in H their own sizes, in place of one, moved some onsets by over 200 K, in several functionals alike. Growth counts as the film's where it's near its composition, the precursor doesn't go on depositing with its residues, and no one foreign solid stays favoured, with over one atom a nm² of its foreign elements on the face, through all the doses (in unlimited growth, the precursor's) of the last cycle, or of most of the last ones where they swing. One usually is after some dose, so a real film may be impure. Growth doesn't count as self-limited where a longer dose of the precursor, or of a co-reactant with Al or Zn, was found to raise the deposit steeply, to several layers. All four functionals put every checked deposition from a halide, a carbonyl or RuO4 too far uphill, by about half of its enthalpy's mean size, so a lack of growth, or etching, may be false even where they agree. This model missed our pass mark against published processes (70% of each outcome right, and temperatures within 50 K, better than guessing their median and 75% in order). So did an earlier version, whose cases guided its changes. It ran at its own doses, on flat faces, and is fitted to no case, but wasn't built blind to any. Growth counted, self-limited or not, at any temperature that the paper tried, unless one foreign solid stayed favoured. The figures are rev-vdW-DF2's. Its new cases are too few for a pass. Of 6 processes that grew the metal, it grew it in 3, but all of those are just old cases with one more dose. In 6 that grew an oxide or a nitride, it grew no metal, but nothing else either. For 7 precursors, its temperatures of decomposition were a mean 219 K from the published ones (42% of the absolute temperature; +162 K with its sign), or 120 K (23%; +40 K) if their carbon can become graphite, against 85 K for guessing their median. Many of the published ones are only upper bounds, and one is disputed. On the old cases, which are no test of the changes, it grew the metal in 19 of the 24 that did (RPBE in 4, and rev-vdW-DF2 in 2 if every adsorbate crowds every other), and wrongly in 3 of the 11 that didn't. It was off by 78 K (16%; +58 K) in 18 lowest reported temperatures of growth, against 47 K for guessing, and by 267 K (50%; +255 K) in 8 of decomposition, or 126 K (24%; +37 K) with graphite, against 86 K. Temperatures outside 50 to 650 °C count as those ends, and without graphite 9 of the 15 precursors didn't decompose below 650 °C. Most of the processes that grew the metal burn the ligands of Ru, Rh or Ir, and none confirms the model's growth from a chloride, or of a silicide or an aluminide. The model also missed our pass mark on published processes for Co, Cu, Ni, Pt, W and four nitrides, with no silicide or aluminide among them. They were listed beforehand, but the model was then changed after runs on closely related cycles, and a few weren't calculated. In rev-vdW-DF2 it grew the metal in 13 of 15 that did (7 if every adsorbate crowds every other, and 4 in RPBE), though two of those were only a Cu precursor's own decomposition. The count stayed at 13 until more of nitrogen's steps were added, which made it 14, but that came after these results had been seen, so the gain is no test. It grew the metal in just 2 of 12 more that had been set aside as poorer tests. It grew a conducting nitride in 2 of 10 that did, and only from 450 °C. Of 28 that gave an oxide, another nitride or nothing, it wrongly grew the conductor in 11 (4 with that crowding), and nothing in 14. With O₂ or O₃ as the only co-reactant, all 12 processes of Co, Cu, Ni and W really gave oxides, but it gave the metal in 7. It was off by a mean 122 K (23% of the absolute temperature; +89 K with its sign) in 11 lowest reported temperatures of growth, most of all on the nitrides, against 79 K for guessing their median. In 11 temperatures of decomposition, many only bounds and none on Cu or Ni, it was off by 264 K (51%; +264 K), or 135 K (26%; +84 K) with graphite, against 66 K. Those figures count as 650 °C the 2 that didn't grow below that, and the 7 that didn't decompose (1 with graphite)."], "members": [{"member": "Ru(C6H6)(chd)", "note": "Any metal from the precursor by itself grows at this compound face's rates, though it would soon cover the face, so such growth may be false. The precursor's carbon has no sink in the model's main runs, so any that stays shuts the face, and limits the growth by assumption. A lack of deposition by the precursor alone, or a window's upper end, is therefore no sign that it's stable. In the other limit, if its carbon can also become graphite with no barrier, which may be too easy, the precursor alone first goes on depositing at 425 °C in rev-vdW-DF2. Only bare C atoms and chains become graphite, so any other fragments can jam the face, and delay that by over 100 K. ", "rev-vdW-DF2": 0.0, "r²SCAN+rVV10": 0.0, "optB88-vdW": 0.0, "RPBE": 0.0}, {"member": "Ru(CO)5", "note": "At 250 to 300 °C in RPBE the deposit's ratio of Si to Ru is over an eighth off 1, so some or all of it is another silicide or the metal, though it counts as RuSi. Any metal from the precursor by itself grows at this compound face's rates, though it would soon cover the face, so such growth may be false. The precursor's carbon has no sink in the model's main runs, so any that stays shuts the face, and limits the growth by assumption. A lack of deposition by the precursor alone, or a window's upper end, is therefore no sign that it's stable. In the other limit, if its carbon can also become graphite with no barrier, which may be too easy, the precursor alone first goes on depositing at 100 °C in rev-vdW-DF2. Only bare C atoms and chains become graphite, so any other fragments can jam the face, and delay that by over 100 K. ", "rev-vdW-DF2": 0.0, "r²SCAN+rVV10": 0.0, "optB88-vdW": 0.0, "RPBE": 0.0}, {"member": "Ru(EtCp)2", "note": "Any metal from the precursor by itself grows at this compound face's rates, though it would soon cover the face, so such growth may be false. The precursor's carbon has no sink in the model's main runs, so any that stays shuts the face, and limits the growth by assumption. A lack of deposition by the precursor alone, or a window's upper end, is therefore no sign that it's stable. In the other limit, if its carbon can also become graphite with no barrier, which may be too easy, the precursor alone first goes on depositing at 400 °C in rev-vdW-DF2. Only bare C atoms and chains become graphite, so any other fragments can jam the face, and delay that by over 100 K. ", "rev-vdW-DF2": 0.0, "r²SCAN+rVV10": 0.0, "optB88-vdW": 0.0, "RPBE": 0.0}, {"member": "Ru(Me-amd)2(CO)2", "note": "Any metal from the precursor by itself grows at this compound face's rates, though it would soon cover the face, so such growth may be false. The precursor's carbon has no sink in the model's main runs, so any that stays shuts the face, and limits the growth by assumption. A lack of deposition by the precursor alone, or a window's upper end, is therefore no sign that it's stable. In the other limit, if its carbon can also become graphite with no barrier, which may be too easy, the precursor alone first goes on depositing at 425 °C in rev-vdW-DF2. Only bare C atoms and chains become graphite, so any other fragments can jam the face, and delay that by over 100 K. Near or below the simulated amounts of NH* and N*, DFT's layers rebuild the face or react, so their saturation is unsure, and a real face may go on reacting.", "rev-vdW-DF2": 0.0, "r²SCAN+rVV10": 0.0, "optB88-vdW": 0.0, "RPBE": 0.0}, {"member": "Ru(acac)2(CO)2", "note": "The precursor's carbon has no sink in the model's main runs, so any that stays shuts the face, and limits the growth by assumption. A lack of deposition by the precursor alone, or a window's upper end, is therefore no sign that it's stable. In the other limit, if its carbon can also become graphite with no barrier, which may be too easy, the precursor alone still stops up to 650 °C in rev-vdW-DF2. Other residues, or fragments that don't reach bare C, can still shut the face, so that is no sign of stability either. Near or below the simulated amounts of O*, DFT's layers rebuild the face or react, so their saturation is unsure, and a real face may go on reacting.", "rev-vdW-DF2": 0.0, "r²SCAN+rVV10": 0.0, "optB88-vdW": 0.0, "RPBE": 0.0}, {"member": "Ru(acac)3", "note": "The precursor's carbon has no sink in the model's main runs, so any that stays shuts the face, and limits the growth by assumption. A lack of deposition by the precursor alone, or a window's upper end, is therefore no sign that it's stable. In the other limit, if its carbon can also become graphite with no barrier, which may be too easy, the precursor alone still stops up to 650 °C in rev-vdW-DF2. Other residues, or fragments that don't reach bare C, can still shut the face, so that is no sign of stability either. Near or below the simulated amounts of O*, DFT's layers rebuild the face or react, so their saturation is unsure, and a real face may go on reacting.", "rev-vdW-DF2": 0.0, "r²SCAN+rVV10": 0.0, "optB88-vdW": 0.0, "RPBE": 0.0}, {"member": "Ru(chd)(CO)3", "note": "Any metal from the precursor by itself grows at this compound face's rates, though it would soon cover the face, so such growth may be false. The precursor's carbon has no sink in the model's main runs, so any that stays shuts the face, and limits the growth by assumption. A lack of deposition by the precursor alone, or a window's upper end, is therefore no sign that it's stable. In the other limit, if its carbon can also become graphite with no barrier, which may be too easy, the precursor alone first goes on depositing at 400 °C in rev-vdW-DF2. Only bare C atoms and chains become graphite, so any other fragments can jam the face, and delay that by over 100 K. ", "rev-vdW-DF2": 0.0, "r²SCAN+rVV10": 0.0, "optB88-vdW": 0.0, "RPBE": 0.0}, {"member": "Ru(dmbd)(CO)3", "note": "Any metal from the precursor by itself grows at this compound face's rates, though it would soon cover the face, so such growth may be false. The precursor's carbon has no sink in the model's main runs, so any that stays shuts the face, and limits the growth by assumption. A lack of deposition by the precursor alone, or a window's upper end, is therefore no sign that it's stable. In the other limit, if its carbon can also become graphite with no barrier, which may be too easy, the precursor alone first goes on depositing at 375 °C in rev-vdW-DF2. Only bare C atoms and chains become graphite, so any other fragments can jam the face, and delay that by over 100 K. ", "rev-vdW-DF2": 0.0, "r²SCAN+rVV10": 0.0, "optB88-vdW": 0.0, "RPBE": 0.0}, {"member": "Ru(tmm)(CO)3", "note": "The precursor's carbon has no sink in the model's main runs, so any that stays shuts the face, and limits the growth by assumption. A lack of deposition by the precursor alone, or a window's upper end, is therefore no sign that it's stable. Only bare C atoms and chains become graphite, so any other fragments can jam the face, and delay that by over 100 K. ", "rev-vdW-DF2": 0.0, "r²SCAN+rVV10": 0.0, "optB88-vdW": 0.0, "RPBE": 0.0}, {"member": "Ru3(CO)12", "note": "Any metal from the precursor by itself grows at this compound face's rates, though it would soon cover the face, so such growth may be false. The precursor's carbon has no sink in the model's main runs, so any that stays shuts the face, and limits the growth by assumption. A lack of deposition by the precursor alone, or a window's upper end, is therefore no sign that it's stable. In the other limit, if its carbon can also become graphite with no barrier, which may be too easy, the precursor alone first goes on depositing at 100 °C in rev-vdW-DF2. Only bare C atoms and chains become graphite, so any other fragments can jam the face, and delay that by over 100 K. ", "rev-vdW-DF2": 0.0, "r²SCAN+rVV10": 0.0, "optB88-vdW": 0.0, "RPBE": 0.0}, {"member": "RuCl4", "note": "Any metal from the precursor by itself grows at this compound face's rates, though it would soon cover the face, so such growth may be false. RuCl3 (which is assumed to be as volatile as RuI3) leaves as fast as its vapour pressure in the model allows at 400 to 600 °C in rev-vdW-DF2; 375 to 600 °C in r²SCAN+rVV10; 425 to 625 °C in optB88-vdW. That rate is an upper bound, and the pressure can be several powers of ten off, so any etching, onset or end of growth there is unsure. Each functional takes free RuCl4 at its own lowest spin, with 0 unpaired electrons in rev-vdW-DF2, but 4 in r²SCAN+rVV10. On the face they all began from rev-vdW-DF2's spin, so one that favours another may bind it too weakly, by up to several tenths of an eV. In rev-vdW-DF2 at 250 to 400 °C a dose converts or removes nearly all of the main solid in the one layer within reach, so with a deeper reach it might go on.", "rev-vdW-DF2": 0.0, "r²SCAN+rVV10": 0.0, "optB88-vdW": 0.0, "RPBE": 0.0}, {"member": "RuCp2", "note": "Any metal from the precursor by itself grows at this compound face's rates, though it would soon cover the face, so such growth may be false. The precursor's carbon has no sink in the model's main runs, so any that stays shuts the face, and limits the growth by assumption. A lack of deposition by the precursor alone, or a window's upper end, is therefore no sign that it's stable. In the other limit, if its carbon can also become graphite with no barrier, which may be too easy, the precursor alone first goes on depositing at 350 °C in rev-vdW-DF2. Only bare C atoms and chains become graphite, so any other fragments can jam the face, and delay that by over 100 K. ", "rev-vdW-DF2": 0.0, "r²SCAN+rVV10": 0.0, "optB88-vdW": 0.0, "RPBE": 0.0}, {"member": "RuF5", "note": "With shared crowding, 0 K. At 125 °C in rev-vdW-DF2; 150 to 175 °C in r²SCAN+rVV10; 100 °C in optB88-vdW the deposit's ratio of Si to Ru is over an eighth off 1, so some or all of it is another silicide or the metal, though it counts as RuSi. RuF4 (which is assumed to be as volatile as RhF4) leaves as fast as its vapour pressure in the model allows at 100 °C in rev-vdW-DF2; 175 °C in r²SCAN+rVV10; 150 to 200 °C in optB88-vdW. That rate is an upper bound, and the pressure can be several powers of ten off, so any etching, onset or end of growth there is unsure. In rev-vdW-DF2 at 125 °C more of the metal goes into Ru2Si3 than into RuSi. It counts as the film because the whole deposit is within 9 at.% of its composition. In rev-vdW-DF2 at 125 to 400 °C a dose converts or removes nearly all of the main solid in the one layer within reach, so with a deeper reach it might go on. Near or below the simulated amounts of F*, DFT's layers rebuild the face or react, so their saturation is unsure, and a real face may go on reacting.", "RPBE": 0.0}, {"member": "RuH2(PF3)4", "note": "Any metal from the precursor by itself grows at this compound face's rates, though it would soon cover the face, so such growth may be false. Growth counts as self-limited at 575 °C in rev-vdW-DF2, though it's unlimited at a lower temperature. Only thresholds tell the two apart, so it may still rise in step with the dose.", "rev-vdW-DF2": 0.0, "r²SCAN+rVV10": 0.0, "optB88-vdW": 0.0, "RPBE": 0.0}, {"member": "[RuCl2(CO)3]2", "note": "Any metal from the precursor by itself grows at this compound face's rates, though it would soon cover the face, so such growth may be false. The precursor's carbon has no sink in the model's main runs, so any that stays shuts the face, and limits the growth by assumption. A lack of deposition by the precursor alone, or a window's upper end, is therefore no sign that it's stable. In the other limit, if its carbon can also become graphite with no barrier, which may be too easy, the precursor alone first goes on depositing at 300 °C in rev-vdW-DF2. Only bare C atoms and chains become graphite, so any other fragments can jam the face, and delay that by over 100 K. RuCl3 (which is assumed to be as volatile as RuI3) leaves as fast as its vapour pressure in the model allows at 400 to 525 °C in rev-vdW-DF2; 350 to 550 °C in r²SCAN+rVV10; 425 to 550 °C in optB88-vdW. That rate is an upper bound, and the pressure can be several powers of ten off, so any etching, onset or end of growth there is unsure. In rev-vdW-DF2 at 150 to 400 °C a dose converts or removes nearly all of the main solid in the one layer within reach, so with a deeper reach it might go on.", "rev-vdW-DF2": 0.0, "r²SCAN+rVV10": 0.0, "optB88-vdW": 0.0, "RPBE": 0.0}]}]}